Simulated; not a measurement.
{"formula": "LaNi10Si2", "space_group": "P4/nmm", "property": "magnetic ground state among collinear orders", "method": {"name": "r²SCAN", "program": "dft", "known_error": "On metals of V to Ni other than oxides and halides in our tests, it told rightly whether a magnet has a net moment or is an antiferromagnet in 82 of 96, made strong magnets' net moments 14% too large on average, and gave moments to 13 of 22 that have no magnetic order. Its competing phases and elements may have used any of our builds. Put on one zero, their energies agreed within 0.13 meV per atom in nine of ten, but about one magnetic run in fifty ended in another state."}, "notes": ["The moments are spins alone, and a site's is that within a sphere whose radius is about 0.4 of its atom's shortest bond.", "A label such as Ni2 counts that element's sites, in the structure's order.", "Plain r²SCAN's moments in the antiferromagnetic metals that we tested were about right where the measured ones are large, but 1 to 2 μB too high where those are about 2 μB or less. Plain r²SCAN also gives moments, small or large, to many metals that have no magnetic order."], "caution": "Some of these results are doubtful; see the notes after them.", "structure": {"origin_choice": 2, "cell": {"a": 8.235, "c": 4.651}, "sites": [["La", "2c", 0.25, 0.25, 0.2062], ["Ni", "4d", 0, 0, 0], ["Ni", "8i", 0.25, 0.015, 0.7227], ["Ni", "8i", 0.25, 0.6061, 0.2314], ["Si", "4e", 0, 0, 0.5]], "relaxed_in": "r²SCAN", "starting_structure": "a guess, made by putting other elements into another crystal's structure, and relaxing or resizing it with learned potentials"}, "values": {"magnetic_order": "antiferromagnetic", "kind_of_order_is_decided_in_this_method": false, "net_moment_μB_per_formula_unit": 0.0, "site_moments_μB": {"Ni2": [0.22, -0.22], "Ni3": [0.43, -0.43]}, "list_of_orders": [{"order": "the ground state's order (spins opposed in none of the Ni3–Ni3 pairs at 2.72 Å, all of the Ni2–Ni2 pairs at 2.74 Å and none of the Ni3–Ni3 pairs at 3.03 Å)", "energy_meV_per_magnetic_atom": -1.6}, {"order": "parallel spins (0.3 μB on only 3/5 of the Ni)", "energy_meV_per_magnetic_atom": 0}, {"order": "parallel spins (0.2 to 0.4 μB on only 3/5 of the Ni)", "energy_meV_per_magnetic_atom": 1.7}]}, "ground_state": {"method": "r²SCAN", "program": "dft", "energy_above_hull_meV_per_atom": 42}, "notes_on_the_results": {"notes": ["By their coarse meshes of k-points, the list's energies can be several meV off.", "The magnetic order is undecided, since the lowest states are too close to rank with confidence. One of them has a net moment of 2.2 μB per formula unit, and the values are for another. Spins are parallel out to 2.57 Å, and opposed in all of the Ni2–Ni2 pairs at 2.74 Å and in none of the Ni3–Ni3 pairs at 3.01 Å. DFT often gives a metal weak moments that the real one lacks, so this one's may not be real.", "This is the lowest state found from 45 collinear starts. The list's distances and energies, per magnetic atom, are from rougher runs with fewer k-points, on the structure relaxed from parallel spins. With the two compared states relaxed and with the full k-points, this state lies 0.5 meV per magnetic atom below parallel spins. The list leaves out further states, from +3.4 up. The atoms that count as magnetic here are 4/5 of the Ni."]}}